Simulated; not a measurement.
{"formula": "CaCu2F12", "space_group": "P-4m2", "property": "magnetic ground state among collinear orders", "method": {"name": "r²SCAN+rVV10", "program": "dft", "known_error": "On insulators without a U in our tests, it told rightly whether a magnet has a net moment or is an antiferromagnet in 124 of 135, missed measured ordered moments by 0.4 μB on average, and gave an order to 9 of 22 that really have none. Its competing phases and elements may have used any of our builds. Put on one zero, their energies agreed within 0.13 meV per atom in nine of ten, but about one magnetic run in fifty ended in another state."}, "notes": ["In our tests on oxides and fluorides of Cu or Ag that is beyond divalent, the gap in r²SCAN+rVV10 was typically 45 to 65% narrower than HSE06's, which may itself be too wide."], "values": {"magnetic_order": "none", "kind_of_order_is_decided_in_this_method": true, "net_moment_μB_per_formula_unit": 0.0}, "structure": {"cell": {"a": 5.681, "c": 6.094}, "sites": [["Ca", "1a", 0, 0, 0], ["Cu", "2g", 0, 0.5, 0.2513], ["F", "2g", 0, 0.5, 0.5362], ["F", "2g", 0, 0.5, 0.9607], ["F", "8l", 0.211, 0.2721, 0.2427]], "relaxed_in": "r²SCAN+rVV10", "starting_structure": "a guess, made by putting other elements into another crystal's structure, and relaxing or resizing it with learned potentials"}, "ground_state": {"method": "r²SCAN+rVV10", "program": "dft", "energy_above_hull_meV_per_atom": 150}, "notes_on_the_results": {"notes": ["No moments survive from a start with parallel spins."]}}